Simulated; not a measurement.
{"material": "amorphous Al₅₂Ta₃₅Si₈Ti₅ oxide", "family": "silicate, aluminate and oxynitride glasses", "design": {"Al": 52, "Mg": 0, "Sr": 0, "La": 0, "Y": 0, "Sc": 0, "Ta": 35, "Ti": 5, "nitrogen": 0}, "nominal_atomic_percent": {"Al": 17.84, "Ta": 12.01, "Si": 2.74, "Ti": 1.72, "O": 65.69}, "method": "One small cell of this glass, which a learned potential quenched from the melt. r²SCAN in the DFT code relaxed the atoms without spin, in a cell whose volume the potential had set, and HSE06 was run on the result. A gap lies between a cell's highest filled and lowest empty levels at Γ, so tail and defect states count. The formation energy is from the elements' crystals and O₂ and N₂ molecules, with no correction. The quench is many orders of magnitude faster than any real melt's, and the glass has no hydrogen or pores, so a deposited film may be denser or lighter. This composition may crystallise or unmix when it is really melted.", "check_against_measurements": "None of these values has been checked against measurements.", "atoms_in_the_cell": {"Al": 14, "O": 52, "Si": 2, "Ta": 10, "Ti": 1}, "shows_crystalline_order": false, "formation_energy_ev_per_atom": -3.028, "r2scan_gap_ev": 3.618, "hse06_gap_ev": 4.91, "relaxation": {"converged": true, "steps": 10, "energy_change_ev": -0.268, "largest_force_left_ev_per_angstrom": 0.046}, "structure_from_the_learned_potential": {"cubic_cell_side_angstrom": 10.217, "positions_angstrom": {"Al": [[3.142, 9.585, 3.619], [5.77, 4.014, 8.593], [4.454, 2.358, 10.044], [7.206, 7.914, 2.576], [1.564, 3.011, 6.104], [1.61, 7.013, 3.557], [3.855, 5.635, 0.185], [5.201, 10.092, 1.695], [9.647, 0.813, 7.139], [4.76, 6.825, 2.95], [7.801, 4.927, 2.725], [1.806, 7.499, 9.067], [2.336, 1.283, 1.332], [7.167, 1.771, 1.429]], "O": [[8.348, 1.093, 0.34], [1.632, 9.573, 6.87], [4.431, 0.294, 4.327], [2.988, 1.4, 9.878], [0.643, 7.539, 2.202], [0.326, 8.261, 9.64], [0.673, 0.996, 1.101], [6.389, 7.158, 5.656], [5.495, 2.053, 6.174], [9.518, 5.777, 9.346], [1.885, 5.316, 3.348], [2.388, 2.111, 7.332], [4.035, 7.549, 7.123], [4.37, 5.695, 4.408], [8.313, 4.485, 7.02], [8.199, 8.106, 1.167], [3.233, 7.809, 3.474], [8.046, 1.292, 7.608], [8.124, 8.336, 3.998], [0.011, 2.061, 5.983], [6.629, 6.23, 2.83], [5.651, 2.231, 8.695], [1.582, 9.951, 4.305], [6.793, 10.204, 5.603], [5.09, 3.143, 3.585], [8.77, 4.733, 4.162], [8.792, 7.249, 6.815], [0.526, 4.461, 6.295], [2.62, 3.205, 4.778], [4.993, 6.769, 9.592], [2.823, 2.877, 1.878], [3.391, 0.038, 1.997], [2.279, 6.236, 10.132], [5.525, 8.445, 2.485], [9.912, 3.025, 9.844], [1.273, 6.702, 7.604], [4.172, 5.515, 1.903], [9.563, 9.635, 6.003], [4.374, 4.083, 9.721], [5.435, 1.653, 1.037], [7.678, 3.439, 1.739], [0.297, 0.764, 8.708], [7.661, 2.372, 4.764], [9.011, 5.516, 1.538], [2.928, 8.865, 9.138], [5.405, 9.5, 0.039], [7.2, 4.424, 9.44], [6.677, 0.641, 2.755], [0.85, 7.581, 5.042], [4.35, 0.108, 7.757], [5.362, 4.784, 7.118], [6.533, 9.01, 7.791]], "Si": [[9.878, 1.4, 10.148], [0.876, 9.115, 5.484]], "Ta": [[9.767, 7.234, 0.765], [7.751, 8.543, 5.768], [4.913, 8.472, 8.813], [2.497, 0.455, 8.172], [3.294, 4.069, 3.256], [9.856, 5.857, 7.435], [6.226, 0.827, 7.392], [4.878, 6.239, 6.122], [8.881, 3.516, 5.548], [5.806, 1.579, 4.346]], "Ti": [[8.686, 4.287, 0.11]]}}, "structure_relaxed_by_dft": {"cubic_cell_side_angstrom": 10.217, "positions_angstrom": {"Al": [[3.12, 9.58, 3.589], [5.775, 4.017, 8.604], [4.476, 2.342, 10.024], [7.194, 7.882, 2.587], [1.556, 3.055, 6.124], [1.58, 7.0, 3.571], [3.825, 5.625, 0.207], [5.201, 10.101, 1.712], [9.65, 0.862, 7.116], [4.726, 6.814, 2.946], [7.847, 4.901, 2.703], [1.807, 7.487, 9.135], [2.318, 1.274, 1.313], [7.185, 1.748, 1.43]], "O": [[8.329, 1.025, 0.323], [1.687, 9.63, 6.807], [4.44, 0.266, 4.293], [2.994, 1.407, 9.869], [0.563, 7.568, 2.263], [0.323, 8.242, 9.69], [0.659, 0.953, 1.08], [6.51, 7.111, 5.658], [5.444, 1.975, 6.185], [9.561, 5.761, 9.308], [1.851, 5.302, 3.369], [2.373, 2.125, 7.348], [4.137, 7.514, 7.08], [4.346, 5.712, 4.426], [8.286, 4.576, 6.931], [8.174, 8.127, 1.172], [3.19, 7.807, 3.438], [8.045, 1.353, 7.54], [8.139, 8.318, 4.01], [0.014, 2.113, 5.983], [6.648, 6.197, 2.838], [5.693, 2.228, 8.697], [1.562, 9.989, 4.255], [6.813, 10.177, 5.601], [5.067, 3.076, 3.574], [8.868, 4.741, 4.114], [8.844, 7.339, 6.897], [0.533, 4.507, 6.32], [2.634, 3.212, 4.81], [4.93, 6.788, 9.616], [2.751, 2.862, 1.936], [3.379, 0.026, 1.967], [2.24, 6.222, 10.201], [5.518, 8.42, 2.498], [9.874, 2.978, 9.841], [1.319, 6.718, 7.642], [4.157, 5.478, 1.923], [9.574, 9.681, 5.978], [4.372, 4.076, 9.733], [5.443, 1.651, 1.034], [7.725, 3.411, 1.72], [0.283, 0.735, 8.689], [7.593, 2.454, 4.783], [9.026, 5.502, 1.495], [2.929, 8.846, 9.134], [5.415, 9.468, 0.063], [7.188, 4.458, 9.448], [6.685, 0.629, 2.757], [0.854, 7.608, 5.063], [4.334, 0.118, 7.779], [5.318, 4.753, 7.13], [6.508, 9.03, 7.778]], "Si": [[9.854, 1.356, 10.134], [0.882, 9.16, 5.449]], "Ta": [[9.743, 7.244, 0.809], [7.792, 8.552, 5.771], [4.888, 8.478, 8.836], [2.505, 0.47, 8.154], [3.255, 4.07, 3.272], [9.908, 5.916, 7.432], [6.245, 0.814, 7.404], [4.976, 6.224, 6.114], [8.868, 3.559, 5.525], [5.8, 1.559, 4.34]], "Ti": [[8.697, 4.272, 0.075]]}}, "run_times": ["a learned potential's quench at 7 K/ps in LAMMPS, 4 melts to a run, 4 runs (397 to 402 atoms): 3,673 to 4,606 s each on 4 vCPUs (AMD EPYC).", "a learned potential's quench of 6 small cells in LAMMPS (79 atoms): 196 s on 4 vCPUs (AMD EPYC).", "r²SCAN relaxation, 6 runs (79 to 82 atoms): 37 to 93 s each on 16 vCPUs (AMD EPYC, Intel Xeon).", "r²SCAN single point, 6 runs (79 to 82 atoms): 8 to 12 s each on 16 vCPUs (AMD EPYC, Intel Xeon).", "HSE06 single point, 6 runs (79 to 82 atoms): 16 to 35 s each on 16 vCPUs (AMD EPYC, Intel Xeon)."]}